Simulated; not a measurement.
{"property": "energy of slip along a plane", "host": "SiC", "host_structure": "zinc-blende", "slip": "slip by 1/2[1 -1 0] on (1 1 0)", "series": ["The slip by 1/2[1 -1 0] on (1 1 0) in zinc-blende crystals", "Slip in zinc-blende SiC"], "definition": "It's the generalised stacking-fault energy: the excess over the perfect crystal, for each unit of area, as the crystal above a plane slips on that below. Its highest value is the unstable fault energy, and isn't a dislocation's Peierls barrier. On the straight path the atoms and the cell relax only along the normal. Its second half mirrors its first. No atom relaxes along the vector, and the plane keeps its smallest cell, so a lower route may exist.", "method": "r²SCAN, with plane waves and PAW, in a leaning periodic cell of 28 atoms with no vacuum, and one slip plane in its 22 Å. The learned potential PET-MAD mapped 121 shifts, up to 1.1 Å to either side of the straight path. It found no route over 4% lower, and r²SCAN's top fell by under 2% when it was shaken and freed sideways. The plane waves faded out smoothly about a cutoff of 390 eV, with Gaussian smearing of 0.05 eV, and energies are taken to zero width. It was relaxed on 9×6×1 (generalised) k-points, and its energy is on 15×11×1 (generalised). The DFT code's search for lower electronic states ran on each final structure, and included magnetic ones. HSE06, PBEsol and LDA repeated the highest points as single points on r²SCAN's structures, at 390, 390 and 390 eV. The structures were scaled by 1.000 for PBEsol and 0.994 for LDA, which brings the pure host to that functional's own volume. HSE06 took the coarser mesh, and its energies add r²SCAN's change from that to the finer one. There is no spin–orbit coupling, and no vibration or temperature. Neighbours are listed out to 2.30 Å, or to 1.22 times the nearest one's distance if that is more.", "known_errors": "The energy of slip hasn't been checked against measurements. Cells half as long again moved six curves' tops by 0.3% on average. A search on a wider grid, with about four times the points, found no lower unbroken path for any of 20 curves drawn at random.", "geometry_r2SCAN": {"vector_in_the_printed_cells_ang": [3.08, 0.0, 0.0], "its_length_ang": 3.08, "gap_between_the_atomic_planes_ang": 1.54}, "straight_path": {"highest_energy_mJ_per_m2": {"r2SCAN": 5384, "HSE06": 5467, "PBEsol": 4879, "LDA": 5039}, "agreement": "The methods agree on the sign. They span 588, or 11% of their mean size.", "its_share_of_the_vector": 0.5, "steepest_slope_r2SCAN_GPa": 56.0, "curve_r2SCAN": {"share_of_the_vector": [0.083, 0.167, 0.25, 0.333, 0.417, 0.5], "energy_mJ_per_m2": [265, 1047, 2264, 3682, 4882, 5384], "restoring_stress_GPa": [20.6, 39.81, 53.58, 54.08, 36.12, 0.0], "expansion_along_the_normal_ang": [-0.01, -0.02, -0.04, -0.04, -0.03, -0.02], "gap_on_the_mesh_eV": [1.71, 1.56, 1.31, 0.97, 0.59, 0.22], "shortest_distance_across_the_plane_ang": ["C–Si 1.90", "Si–C 1.94", "Si–C 2.01", "C–Si 2.14", "C–Si 2.29", "Si–C 2.46"]}, "at_the_highest_point_r2SCAN": {"on_the_coarser_mesh_mJ_per_m2": 5383, "nearest_inequivalent_atoms": [{"element": "Si", "height_ang": -3.82, "neighbours_ang": "3 C at 1.886, 1 C at 1.891", "bader_charge_e": 2.88}, {"element": "Si", "height_ang": -2.28, "neighbours_ang": "1 C at 1.850, 3 C at 1.887", "bader_charge_e": 2.89}, {"element": "C", "height_ang": -2.27, "neighbours_ang": "1 Si at 1.876, 2 Si at 1.886, 1 Si at 1.891", "bader_charge_e": -2.86}, {"element": "C", "height_ang": -0.79, "neighbours_ang": "1 Si at 1.850, 2 Si at 1.887", "bader_charge_e": -2.65}, {"element": "Si", "height_ang": -0.74, "neighbours_ang": "1 C at 1.876, 2 C at 1.887", "bader_charge_e": 2.61}, {"element": "Si", "height_ang": 0.79, "neighbours_ang": "1 C at 1.876, 2 C at 1.887", "bader_charge_e": 2.62}], "cell_ang": [[3.08, 0.0, 0.0], [0.0, 4.356, 0.0], [-1.54, 0.0, 21.545]], "atoms_ang": ["Si 1.540 2.178 0.780", "C 0.000 3.267 0.778", "Si 0.000 0.000 2.319", "C 1.540 1.089 2.321", "Si 1.540 2.178 3.861", "C 0.000 3.267 3.857", "Si 0.000 0.000 5.398", "C 1.540 1.089 5.404", "Si 1.540 2.178 6.943", "C 0.000 3.267 6.931", "Si 0.000 0.000 8.475", "C 1.540 1.089 8.489", "Si 1.540 2.178 10.016", "C 0.000 3.267 9.970", "Si 1.540 0.000 11.548", "C 0.000 1.089 11.593", "Si 0.000 2.178 13.088", "C 1.540 3.267 13.075", "Si 1.540 0.000 14.620", "C 0.000 1.089 14.632", "Si 0.000 2.178 16.165", "C 1.540 3.267 16.159", "Si 1.540 0.000 17.702", "C 0.000 1.089 17.706", "Si 0.000 2.178 19.244", "C 1.540 3.267 19.242", "Si 1.540 0.000 20.783", "C 0.000 1.089 20.785"]}}, "perfect_crystal_r2SCAN": {"space_group": "F-43m (216)", "unstrained_cell_to_which_the_indices_refer": {"a_ang": 4.356, "b_ang": 4.356, "c_ang": 4.356, "alpha": 90.0, "beta": 90.0, "gamma": 90.0}, "bulk_modulus_at_fixed_shape_and_sites_GPa": 227, "unstrained_gap_eV": 1.72, "atoms": [{"element": "Si", "neighbours_ang": "4 C at 1.886", "bader_charge_e": 2.89}, {"element": "C", "neighbours_ang": "4 Si at 1.886", "bader_charge_e": -2.89}]}, "run_times": ["r²SCAN relaxation of the perfect crystal, in the DFT code (2 atoms): 8 s on 8 vCPUs (AMD EPYC).", "a search of paths of slip on the learned potential PET-MAD (16 atoms): 24 s on 16 vCPUs (AMD EPYC).", "r²SCAN single points of the perfect crystal, in the DFT code (28 atoms): 70 s on 8 vCPUs (Intel Xeon).", "r²SCAN relaxations and single points along a slip, in the DFT code, 7 runs (28 atoms): 50 to 99 s each on 16 vCPUs (Intel Xeon).", "HSE06 single points on r²SCAN's structures, in the DFT code (28 atoms): 118 s on 16 vCPUs (AMD EPYC).", "PBEsol search for the perfect crystal's volume, in the DFT code (2 atoms): 3 s on 8 vCPUs (AMD EPYC).", "PBEsol single points on r²SCAN's structures, in the DFT code (28 atoms): 49 s on 16 vCPUs (AMD EPYC).", "LDA search for the perfect crystal's volume, in the DFT code (2 atoms): 4 s on 8 vCPUs (AMD EPYC).", "LDA single points on r²SCAN's structures, in the DFT code (28 atoms): 37 s on 16 vCPUs (Intel Xeon)."]}